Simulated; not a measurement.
{"property": "segregation of a dopant, solute or vacancy to a planar fault", "host": "RuAl", "host_structure": "B2", "fault": "top of the slip by [0 0 1] on (1 1 0)", "guest": "Mn on a site of Al", "series": ["Guests on sites of Al at the top of the slip by [0 0 1] on (1 1 0) in B2 RuAl"], "definition": "A segregation energy is that of the cell with the guest at a site, less that with it at the reference, 9.5 Å from the fault's middle. A negative one means that the fault binds the guest. The crystal has slipped by 0.50 of the vector, where its energy is highest, so a negative one lowers the barrier to slip.", "method": "r²SCAN, with plane waves and PAW, in a fixed periodic cell of 120 sites, in which the faults lie 21 Å apart and the guest 8.4 Å from its images. The learned potential PET-MAD, which knows no charge, relaxed 15 starts, with the guest or its neighbours pushed off each site. r²SCAN relaxed every atom, from each ideal site, keeping each start's symmetry, with each atomic plane's centre held sideways. The plane waves faded out smoothly about a cutoff of 480 eV, with Gaussian smearing of 0.2 eV, and energies are taken to zero width. It was relaxed on 3×3×1 k-points, and its energy is on 9×8×3. The DFT code's search for lower electronic states ran on each final structure, on the coarser mesh, and included magnetic ones. PBEsol and RPBE repeated the main sites as single points on r²SCAN's structures, at 360 and 360 eV. The structures were scaled by 0.998 for PBEsol and 1.013 for RPBE, which brings the pure host to that functional's own volume. There is no spin–orbit coupling, and no vibration or temperature. Neighbours are listed out to 3.15 Å, or to 1.22 times the nearest one's distance if that is more.", "known_errors": "These segregation energies haven't been checked against measurements. Wider or longer cells, or denser k-meshes, moved the energies of ten substitutional solutes in nonmagnetic elemental metals by 0.005 eV (5%) on average, and at most by 0.02. Larger cells weren't tried in compounds. A search with three times the starts and no symmetry changed one of 13 cases drawn at random, none of them an interstitial, by over 0.01 eV. That was Ni in TiN, by 0.06, which can leave its site in several directions. A metal's expansion is an estimate, corrected by the finer mesh's stress and a guessed stiffness, and can differ by 0.05 Å from its relaxed structure's.", "doubts": ["Some of these results are doubtful; see the notes after them."], "segregation_energy_on_the_site_nearest_the_fault's_middle_eV": {"r2SCAN": 0.733, "PBEsol": 0.695, "RPBE": 0.646}, "agreement": "The methods agree on the sign. They span 0.087, or 13% of their mean size.", "lowest_site_near_the_fault": {"height_ang": -5.3, "segregation_energy_eV": {"r2SCAN": 0.008, "PBEsol": -0.007, "RPBE": -0.004}}, "sites": [{"height_ang": -1.22, "segregation_energy_eV": {"r2SCAN": 0.733, "PBEsol": 0.695, "RPBE": 0.646}, "r2SCAN": {"without_the_guest": {"neighbours_ang": "1 Ru at 2.441, 2 Ru at 2.470, 4 Ru at 2.602, 2 Al at 2.848, 2 Al at 2.983", "bader_charge_e": 1.98, "moment_muB": -0.01}, "neighbours_ang": "1 Ru at 2.460, 2 Ru at 2.481, 4 Ru at 2.606, 2 Al at 2.875, 2 Al at 2.976", "move_off_the_site_ang": 0.03, "bader_charge_e": 0.64, "moment_muB": 3.27, "segregation_on_the_coarser_mesh_eV": 0.729}}, {"height_ang": -3.13, "segregation_energy_eV": {"r2SCAN": 0.058, "PBEsol": 0.046, "RPBE": 0.026}, "r2SCAN": {"without_the_guest": {"neighbours_ang": "4 Ru at 2.584, 2 Ru at 2.595, 2 Ru at 2.675, 2 Al at 2.848, 2 Al at 2.983, 2 Al at 3.021", "bader_charge_e": 2.11, "moment_muB": -0.0}, "neighbours_ang": "4 Ru at 2.574, 2 Ru at 2.582, 2 Ru at 2.678, 2 Al at 2.829, 1 Al at 2.982, 1 Al at 2.990, 2 Al at 3.028", "move_off_the_site_ang": 0.0, "bader_charge_e": 0.73, "moment_muB": 3.1, "segregation_on_the_coarser_mesh_eV": 0.053}}, {"height_ang": -5.3, "segregation_energy_eV": {"r2SCAN": 0.008, "PBEsol": -0.007, "RPBE": -0.004}, "r2SCAN": {"without_the_guest": {"neighbours_ang": "4 Ru at 2.580, 4 Ru at 2.584, 2 Al at 2.957, 2 Al at 2.983, 2 Al at 3.021", "bader_charge_e": 2.12, "moment_muB": 0.0}, "neighbours_ang": "2 Ru at 2.559, 4 Ru at 2.571, 2 Ru at 2.587, 2 Al at 2.951, 1 Al at 2.975, 1 Al at 2.980, 2 Al at 3.026", "move_off_the_site_ang": 0.01, "bader_charge_e": 0.74, "moment_muB": 2.96, "segregation_on_the_coarser_mesh_eV": -0.012}}, {"height_ang": -7.37, "segregation_energy_eV": {"r2SCAN": -0.032}, "r2SCAN": {"without_the_guest": {"neighbours_ang": "6 Ru at 2.585, 2 Ru at 2.592, 2 Al at 2.957, 2 Al at 2.983, 2 Al at 3.002", "bader_charge_e": 2.11, "moment_muB": 0.0}, "neighbours_ang": "6 Ru at 2.572, 2 Ru at 2.580, 2 Al at 2.962, 2 Al at 2.979, 2 Al at 2.998", "move_off_the_site_ang": 0.01, "bader_charge_e": 0.73, "moment_muB": 2.96, "segregation_on_the_coarser_mesh_eV": -0.058}}, {"height_ang": -9.51, "role": "the reference", "stands_at_eV": 0.0, "r2SCAN": {"without_the_guest": {"neighbours_ang": "8 Ru at 2.582, 2 Al at 2.969, 2 Al at 2.983, 2 Al at 3.002", "bader_charge_e": 2.12, "moment_muB": -0.0}, "neighbours_ang": "2 Ru at 2.567, 6 Ru at 2.572, 2 Al at 2.969, 2 Al at 2.979, 2 Al at 2.999", "move_off_the_site_ang": 0.0, "bader_charge_e": 0.73, "moment_muB": 2.96}}], "clean_fault_r2SCAN": {"energy_mJ_per_m2": 1130, "expansion_along_the_normal_ang": 0.31, "volume_for_each_site_ang3": 13.47}, "perfect_crystal_r2SCAN": {"space_group": "Pm-3m (221)", "unstrained_cell_to_which_the_indices_refer": {"a_ang": 2.983, "b_ang": 2.983, "c_ang": 2.983, "alpha": 90.0, "beta": 90.0, "gamma": 90.0}, "bulk_modulus_at_fixed_shape_and_sites_GPa": 220}, "structures_r2SCAN": {"about": "The atoms are those nearest the guest, in Å from it, with z along the fault's normal.", "cell_ang": [[0.0, 8.438, 0.0], [-8.95, 0.0, 0.0], [-1.492, 0.0, 21.407]], "at_a_height_of_-1.22_ang": ["Mn 0.000 0.000 0.000", "Ru -0.001 0.000 2.460", "Ru 1.474 0.000 -1.994", "Ru -1.475 0.000 -1.997", "Ru -1.499 2.115 0.261", "Ru -1.499 -2.115 0.261", "Ru 1.500 2.114 0.263", "Ru 1.500 -2.114 0.263", "Al 0.001 2.120 -1.942", "Al 0.001 -2.120 -1.942", "Al -2.976 0.000 -0.031", "Al 2.977 0.000 -0.031", "Al -1.495 2.117 2.712", "Al -1.495 -2.117 2.712", "Al 1.497 2.117 2.713", "Al 1.497 -2.117 2.713", "Ru -2.969 0.000 2.406", "Ru 2.970 0.000 2.405", "Al 0.001 0.000 -4.126", "Al -2.990 2.110 -1.957", "Al -2.990 -2.110 -1.957", "Al 2.991 2.111 -1.957", "Al 2.991 -2.111 -1.957", "Al 0.001 4.219 -0.029"], "at_the_reference": ["Mn 0.000 0.000 0.000", "Ru 1.488 0.000 2.090", "Ru -1.491 0.000 2.090", "Ru -1.487 2.097 0.016", "Ru -1.487 -2.097 0.016", "Ru 1.486 2.098 0.014", "Ru 1.486 -2.098 0.014", "Ru -1.486 0.000 -2.099", "Ru 1.486 0.000 -2.102", "Al 0.000 2.112 -2.088", "Al 0.000 -2.112 -2.088", "Al 2.978 0.000 -0.007", "Al -2.981 0.000 -0.008", "Al -0.001 2.111 2.131", "Al -0.001 -2.111 2.131", "Al -0.001 0.000 4.202", "Al -2.985 2.109 -2.090", "Al -2.985 -2.109 -2.090", "Al 2.984 2.110 -2.090", "Al 2.984 -2.110 -2.090", "Al -0.001 4.219 -0.007", "Al -0.001 0.000 -4.229", "Al 2.984 2.110 2.133", "Al 2.984 -2.110 2.133", "Al -2.986 2.111 2.133", "Al -2.986 -2.111 2.133"]}, "notes_on_the_results": {"doubts": ["The two farthest sites differ by 0.032 eV, or 4% of the largest energy near the fault, so the reference is that uncertain.", "r²SCAN gave the host's atoms moments of up to 0.54 μB, though it isn't a magnet, and magnetised the fault even without a guest. It tends to overstate metals' magnetism.", "This is the straight path's top. Without a guest, a path that relaxes sideways is 9% lower in r²SCAN."]}, "run_times": ["r²SCAN relaxation of the perfect crystal, in the DFT code (2 atoms): 15 s on 8 vCPUs (AMD EPYC).", "r²SCAN single points of the perfect crystal, in the DFT code (20 atoms): 61 s on 8 vCPUs (AMD EPYC).", "r²SCAN relaxations and single points along a slip, in the DFT code (20 atoms): 681 s on 16 vCPUs (AMD EPYC).", "a search of a guest's sites and forms on the learned potential PET-MAD (120 atoms): 39 s on 16 vCPUs (AMD EPYC).", "r²SCAN runs of the wide cell without a guest, in the DFT code, 2 runs (120 atoms): 220 to 501 s each on 16 vCPUs (Intel Xeon, Intel Xeon 6975P-C).", "r²SCAN relaxation and single point of a guest at one site, in the DFT code, 5 runs (120 atoms): 946 to 2,059 s each on 32 vCPUs (AMD EPYC 9755, Intel Xeon).", "PBEsol search for the perfect crystal's volume, in the DFT code (2 atoms): 6 s on 8 vCPUs (AMD EPYC).", "PBEsol single points on r²SCAN's structures, in the DFT code, 4 runs (120 atoms): 25 to 26 s each on one H100.", "RPBE search for the perfect crystal's volume, in the DFT code (2 atoms): 9 s on 8 vCPUs (AMD EPYC).", "RPBE single points on r²SCAN's structures, in the DFT code, 4 runs (120 atoms): 29 s each on one H100."]}